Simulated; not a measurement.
{"material": "Ibam SiSe₂(110) on P4/nmm NdOCl(001)", "family": "junctions of semiconductors and insulators", "design": {"substrate": "NdOCl", "film": "SiSe2", "fit": 1}, "method": "One abrupt interface between two stoichiometric slabs in vacuum, at 0 K, with the film strained to the substrate. Indices are on the axes of each space group's standard setting. Each crystal was relaxed beforehand in r²SCAN+rVV10 in VASP. The learned potential PET-MAD ranked its faces and endings, and with D3 chose the arrangement, and but for magnetic metals and some other magnets set the film's thinning and inner displacements and each slab's far face, which DFT holds as they are. r²SCAN+rVV10 in our DFT code (PAW, 480 eV, dipole correction) relaxed up to 6 Å on each side of the interface, and the same atoms of each slab alone, for up to three pairs of endings. The values are those of the pair with the highest work of separation less the cost of its two cuts, which is the potential's less what the bare slabs gain in DFT. Band edges are those of the unstrained bulk crystals in HSE06, plus any spin–orbit shift from r²SCAN in VASP, lined up by the atoms' potentials in each slab's middle, and followed to the interface along any field there.", "check_against_measurements": {"summary": "The valence offsets were compared with published measurements on 103 pairs, whatever face was measured, and the conduction offsets on 40, many of them derived from measured gaps. They were 0.91 and 0.93 eV off (root mean square). Half of the valence offsets were within 0.38 eV, but 19 missed by over 1 eV, and the worst by 3.9 eV. Sorted afterwards, those with a face that is said to be made neutral by a partly filled plane, or with a warning of a field, did no better than predicting no change, and those with a gap of over 6 eV were about 1.2 eV off. The work and the dipole are unchecked. About a fifth of the library was added after this comparison: most of its magnets, ordered alloys and semimetals, every crystal of over 24 atoms, and those with Pr, Nd or a noble gas.", "properties": {"valence offset": {"bar": "missed, with a mean error in a change of 0.92 eV, against a bar of 0.35 and 1.76 for predicting no change", "least_change_taken_as_resolved": "0.95 eV"}, "conduction offset": {"bar": "missed, with a mean error in a change of 0.70 eV, against a bar of 0.35 and 1.42 for predicting no change", "least_change_taken_as_resolved": "0.95 eV"}}}, "known_limit": "Our DFT code often warns that a k-mesh, which is shifted off Γ, lacks the crystal's symmetry. For 107 bulk crystals with that warning, the HSE06 gaps were within 0.1 eV of VASP's. Its effect on the slabs is untested.", "warnings": ["The 4f electrons of Nd are held in the core, as for a trivalent atom, by pslibrary's PAW files with an added f projector that was set by agreement with VASP.", "In real NdOCl, 4f levels can lie inside this gap, which may then be narrower by half an eV or more, and neither code has them.", "Nothing tests how far the two crystals would react in time, or whether this interface could be grown. Other faces, endings or oxygen contents can give very different values."], "caution": "Some of these results are doubtful; see the notes after them.", "substrate": {"formula": "NdOCl", "space_group": "P4/nmm", "lattice_lengths_A": [4.031, 4.031, 6.765], "face": "(001)", "cells_in_the_ending": 1, "outer_planes_before_relaxing": "Cl, Nd at 1.3 Å, O₂ at 2.5 Å", "on_the_relaxed_bare_face": "each element's outermost atom lies at a depth of 0.0 Å for Cl, 1.4 Å for Nd and 2.6 Å for O", "hse06_gap_eV": 5.94, "r2scan_rvv10_gap_without_spin_orbit_coupling_eV": 5.06, "spin_orbit_coupling_included": true, "bare_ionisation_energy_eV": 8.0, "bare_electron_affinity_eV": 2.06}, "film": {"formula": "SiSe2", "space_group": "Ibam", "lattice_lengths_A": [6.008, 9.642, 5.851], "face": "(110)", "cells_in_the_ending": 1, "outer_planes_before_relaxing": "Se, Se at 1.3 Å, Si₂ at 1.7 Å, Se at 2.2 Å", "on_the_relaxed_bare_face": "each element's outermost atom lies at a depth of 0.0 Å for Se and 1.7 Å for Si", "note": "The lattice lengths are the unstrained crystal's, and the bare levels the strained film's.", "hse06_gap_eV": 2.66, "r2scan_rvv10_gap_without_spin_orbit_coupling_eV": 2.04, "spin_orbit_coupling_included": true, "bare_ionisation_energy_eV": 6.15, "bare_electron_affinity_eV": 3.49}, "fit": "2 cells of SiSe₂(110) on 4 of NdOCl(001), with [001] along [110], in 65.0 Å² and 120 atoms; the film is strained by +0.4% and −2.6% in the plane and +0.5% along its normal", "values": {"valence_offset_eV": 1.0, "conduction_offset_eV": -2.28, "work_of_separation_J_per_m2": 0.25, "shortest_distance_across_A": 3.53, "interface_dipole_eV": -0.85, "alignment": "straddling (type I), with the lower conduction edge in SiSe₂ and the higher valence edge in SiSe₂"}, "standard_errors": {}, "definitions": {"valence_offset_eV": "The film's valence edge less the substrate's.", "conduction_offset_eV": "The film's conduction edge less the substrate's.", "work_of_separation_J_per_m2": "The energy to part the interface into two relaxed slabs, with the film still strained.", "shortest_distance_across_A": "The shortest distance between an atom of the substrate and one of the film.", "interface_dipole_eV": "How far joining raises the film's levels against the substrate's, from where a common vacuum level puts them."}, "search": ["the learned potential PET-MAD, with D3's dispersion, relaxed 32 placings, and has a work of separation of 0.34 J/m² for this one", "NdOCl ends, before relaxing and in one cell of its face, in Cl, Nd at 1.3 Å, O₂ at 2.5 Å", "SiSe₂ ends, before relaxing and in one cell of its face, in Se, Se at 1.3 Å, Si₂ at 1.7 Å, Se at 2.2 Å", "the potential has no spin, and was given La in place of Nd"], "other_endings": [], "bonding": "shortest distance across 3.53 Å (Se–Cl, the film's atom first); contacts within 1.17 times their covalent radii and 0.7 Å of both atoms' shortest: Se–Nd 6.2 per nm² at 3.66–3.67 Å", "structure": {"cell_A": [[4.031, 4.031, 0.0], [-8.062, 8.062, 0.0], [0.0, 0.0, 53.76]], "symbols": "Cl Nd O O Nd Cl Cl Nd O O Nd Cl Cl Nd O O Nd Cl Cl Nd O O Nd Cl Cl Nd O O Nd Cl Cl Nd O O Nd Cl Cl Nd O O Nd Cl Cl Nd O O Nd Cl Cl Nd O O Nd Cl Cl Nd O O Nd Cl Cl Nd O O Nd Cl Cl Nd O O Nd Cl Se Se Si Si Se Se Se Se Si Si Se Se Se Se Si Si Se Se Se Se Si Si Se Se Se Se Si Si Se Se Se Se Si Si Se Se Se Se Si Si Se Se Se Se Si Si Se Se", "substrate_atoms": 72, "positions_from_the_learned_potential_A": [[-2.02, 4.03, 6.81], [-4.03, 6.05, 8.25], [-4.03, 4.03, 9.49], [-2.01, 6.05, 9.49], [-2.01, 4.03, 10.73], [-4.03, 6.05, 12.12], [-2.02, 4.03, 13.86], [-4.03, 6.05, 15.19], [-4.03, 4.03, 16.37], [-2.02, 6.05, 16.37], [-2.02, 4.03, 17.56], [-4.03, 6.05, 18.89], [-2.02, 4.03, 20.62], [-4.03, 6.04, 22.03], [-4.03, 4.03, 23.25], [-2.01, 6.05, 23.26], [-2.01, 4.03, 24.52], [-4.01, 5.97, 25.88], [-2.02, 8.06, 6.81], [-4.03, 10.08, 8.25], [-4.03, 8.06, 9.49], [-6.04, 6.05, 9.49], [-2.01, 8.06, 10.73], [-4.03, 10.08, 12.12], [-2.02, 8.06, 13.86], [-4.03, 10.08, 15.19], [-4.03, 8.06, 16.37], [-6.05, 6.05, 16.37], [-2.02, 8.06, 17.56], [-4.03, 10.08, 18.89], [-2.02, 8.06, 20.62], [-4.03, 10.07, 22.03], [-4.03, 8.06, 23.27], [-2.02, 10.07, 23.27], [-2.02, 8.06, 24.51], [-4.11, 10.09, 25.88], [-6.05, 8.06, 6.81], [0.0, 2.02, 8.25], [-8.06, 8.06, 9.49], [-6.04, 10.08, 9.49], [-6.04, 8.06, 10.73], [0.0, 2.02, 12.12], [-6.05, 8.06, 13.86], [0.0, 2.02, 15.19], [0.0, 0.0, 16.37], [2.02, 2.02, 16.37], [-6.05, 8.06, 17.56], [0.0, 2.02, 18.89], [-6.05, 8.06, 20.62], [0.0, 2.02, 22.03], [-8.06, 8.06, 23.26], [-6.04, 10.08, 23.25], [-6.05, 8.06, 24.51], [0.08, 2.0, 25.88], [2.02, 4.03, 6.81], [0.0, 6.05, 8.25], [0.0, 4.03, 9.49], [-2.01, 2.02, 9.49], [2.02, 4.03, 10.73], [0.0, 6.05, 12.12], [2.02, 4.03, 13.86], [0.0, 6.05, 15.19], [0.0, 4.03, 16.37], [-2.02, 2.02, 16.37], [2.02, 4.03, 17.56], [0.0, 6.05, 18.89], [2.02, 4.03, 20.62], [0.0, 6.05, 22.03], [0.01, 4.04, 23.27], [-2.01, 2.02, 23.27], [2.02, 4.04, 24.51], [-0.02, 6.13, 25.88], [-4.03, 4.04, 46.95], [-0.58, 4.61, 45.64], [-0.78, 6.84, 45.21], [-2.8, 4.82, 45.21], [-3.01, 7.05, 44.81], [-3.58, 3.58, 43.47], [-2.19, 10.25, 41.86], [-2.76, 6.8, 40.59], [-2.96, 9.02, 40.12], [-4.98, 6.99, 40.12], [0.87, 7.18, 39.65], [-5.75, 5.75, 38.38], [-2.43, 6.46, 36.74], [-3.0, 3.01, 35.46], [-3.2, 5.22, 34.99], [-1.18, 7.23, 35.0], [-1.39, 9.44, 34.53], [-1.95, 5.99, 33.25], [0.32, 6.06, 30.6], [-4.34, 6.04, 30.6], [-4.17, 7.9, 29.33], [-2.17, 9.93, 29.33], [-1.79, 4.1, 28.14], [-2.22, 7.98, 28.14], [2.01, 2.02, 46.95], [-6.63, 6.63, 45.64], [-6.83, 8.85, 45.21], [-4.82, 10.87, 45.21], [-0.99, 1.0, 44.81], [-5.59, 9.63, 43.47], [-0.18, 4.2, 41.86], [-0.75, 0.76, 40.59], [-0.95, 2.97, 40.12], [1.07, 4.97, 40.12], [-5.18, 9.2, 39.65], [0.3, 3.73, 38.38], [3.62, 4.44, 36.74], [-5.02, 9.06, 35.46], [2.84, 3.21, 34.99], [0.83, 1.18, 35.0], [0.63, 3.39, 34.53], [-8.0, 8.0, 33.25], [-4.05, 9.77, 30.58], [0.02, 2.31, 30.59], [0.15, 4.18, 29.34], [-1.85, 2.16, 29.33], [-6.11, 7.84, 28.13], [2.09, 4.24, 28.14]], "relaxed_positions_A": [[-2.02, 4.03, 6.81], [-4.03, 6.05, 8.25], [-4.03, 4.03, 9.49], [-2.01, 6.05, 9.49], [-2.01, 4.03, 10.73], [-4.03, 6.05, 12.12], [-2.02, 4.03, 13.86], [-4.03, 6.05, 15.19], [-4.03, 4.03, 16.37], [-2.02, 6.05, 16.37], [-2.02, 4.03, 17.56], [-4.03, 6.05, 18.89], [-2.02, 4.03, 20.62], [-4.03, 6.05, 21.97], [-4.03, 4.03, 23.14], [-2.01, 6.05, 23.15], [-2.02, 4.03, 24.35], [-4.0, 5.95, 25.74], [-2.02, 8.06, 6.81], [-4.03, 10.08, 8.25], [-4.03, 8.06, 9.49], [-6.04, 6.05, 9.49], [-2.01, 8.06, 10.73], [-4.03, 10.08, 12.12], [-2.02, 8.06, 13.86], [-4.03, 10.08, 15.19], [-4.03, 8.06, 16.37], [-6.05, 6.05, 16.37], [-2.02, 8.06, 17.56], [-4.03, 10.08, 18.89], [-2.02, 8.06, 20.62], [-4.03, 10.07, 21.97], [-4.03, 8.06, 23.17], [-2.02, 10.07, 23.17], [-2.01, 8.06, 24.35], [-4.12, 10.1, 25.74], [-6.05, 8.06, 6.81], [0.0, 2.02, 8.25], [-8.06, 8.06, 9.49], [-6.04, 10.08, 9.49], [-6.04, 8.06, 10.73], [0.0, 2.02, 12.12], [-6.05, 8.06, 13.86], [0.0, 2.02, 15.19], [0.0, 0.0, 16.37], [2.02, 2.02, 16.37], [-6.05, 8.06, 17.56], [0.0, 2.02, 18.89], [-6.05, 8.06, 20.62], [-0.0, 2.02, 21.97], [-8.06, 8.06, 23.15], [-6.05, 10.08, 23.14], [-6.05, 8.07, 24.35], [0.09, 1.99, 25.74], [2.02, 4.03, 6.81], [0.0, 6.05, 8.25], [0.0, 4.03, 9.49], [-2.01, 2.02, 9.49], [2.02, 4.03, 10.73], [0.0, 6.05, 12.12], [2.02, 4.03, 13.86], [0.0, 6.05, 15.19], [0.0, 4.03, 16.37], [-2.02, 2.02, 16.37], [2.02, 4.03, 17.56], [0.0, 6.05, 18.89], [2.02, 4.03, 20.62], [0.0, 6.04, 21.97], [0.0, 4.03, 23.17], [-2.01, 2.02, 23.17], [2.02, 4.02, 24.35], [-0.02, 6.14, 25.74], [-4.04, 4.05, 46.87], [-0.59, 4.62, 45.56], [-0.79, 6.84, 45.13], [-2.81, 4.83, 45.13], [-3.02, 7.06, 44.73], [-3.59, 3.59, 43.39], [-2.2, 10.26, 41.78], [-2.77, 6.81, 40.51], [-2.97, 9.02, 40.04], [-4.99, 6.99, 40.04], [0.86, 7.19, 39.57], [-5.75, 5.75, 38.3], [-2.44, 6.47, 36.66], [-3.01, 3.02, 35.38], [-3.21, 5.23, 34.91], [-1.19, 7.23, 34.92], [-1.4, 9.45, 34.45], [-1.96, 5.99, 33.17], [0.31, 6.05, 30.47], [-4.34, 6.05, 30.47], [-4.17, 7.91, 29.18], [-2.16, 9.93, 29.19], [-1.8, 4.1, 28.01], [-2.22, 7.99, 28.0], [2.0, 2.03, 46.87], [-6.64, 6.63, 45.56], [-6.84, 8.86, 45.13], [-4.83, 10.88, 45.13], [-1.0, 1.01, 44.73], [-5.6, 9.64, 43.39], [-0.18, 4.21, 41.78], [-0.75, 0.76, 40.51], [-0.96, 2.98, 40.04], [1.06, 4.98, 40.04], [-5.19, 9.21, 39.57], [0.29, 3.74, 38.3], [3.61, 4.45, 36.66], [-5.02, 9.07, 35.38], [2.83, 3.21, 34.91], [0.82, 1.19, 34.92], [0.62, 3.4, 34.45], [-8.01, 8.01, 33.17], [-4.04, 9.77, 30.46], [0.01, 2.32, 30.47], [0.15, 4.18, 29.19], [-1.86, 2.15, 29.19], [-6.12, 7.85, 28.0], [2.09, 4.24, 28.0]], "largest_force_eV_per_A": 0.036}, "notes_on_the_results": {"warnings": ["The joined cell has rearranged, moving an atom of Se in SiSe₂ by 2.1 Å, and another search could end elsewhere."]}, "run_times": ["structure search with the learned potential PET-MAD and D3 (120 atoms): 156 s on 16 vCPUs (Intel Xeon).", "r²SCAN+rVV10 potentials and edges of a bulk crystal in our DFT code, 2 runs (6 atoms): 5 to 6 s each on 16 vCPUs (AMD EPYC).", "HSE06 band edges of a bulk crystal in our DFT code (6 atoms): 30 s on 16 vCPUs (Intel Xeon).", "HSE06 band edges of a bulk crystal in our DFT code (6 atoms): 11 s on 16 vCPUs (AMD EPYC).", "r²SCAN+rVV10 relaxation of a slab in our DFT code, 3 runs (48 to 120 atoms): 99 to 513 s each on 16 vCPUs (Intel Xeon).", "r²SCAN+rVV10 single point of a slab in our DFT code, 3 runs (48 to 120 atoms): 49 to 108 s each on 16 vCPUs (Intel Xeon)."]}